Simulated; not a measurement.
{"series": "Single impacts of Ar at 25 eV on bare α-quartz SiO₂(0001), closed by siloxane bridges, along the normal", "what_changes": "the aim", "about": "These values are gathered from the members' own records, and the series may have further members that aren't given here. A pair of members is compared in the methods that have both. The methods disagree on it if two put it in opposite orders, each by more than any stated margin, and it's otherwise too close to tell if one is within that margin. Signs are counted likewise. A percentage is null where the mean size is within the margin. Agreement between methods doesn't show that they're right.", "quantities": [{"quantity": "the share of its energy that the projectile takes away, in %", "methods_and_checks": ["Each value is from one trajectory of a neutral atom into a slab at rest, by Born–Oppenheimer dynamics in VASP in the functional that is named. It hasn't been checked against measurements. The periodic cells are small, which can change what leaves and the damage. Such cells were tested against much larger ones with Ar, on a learned potential. Where either cell lost an atom off its top, both lost as many in about 70%. The counts of broken bonds differed by 28% of their mean. Bonds are judged by distance."], "members": [{"member": "a point 0.1 Å from the highest Si atom", "note": "In r²SCAN: The Ar is reflected, and keeps 2.93 eV (11.7% of its energy). Nothing else leaves within 537 fs. No bond is left broken or new.", "r²SCAN": 11.7}, {"member": "point 1 of an evenly scattered sequence", "note": "In r²SCAN: The Ar is still trapped at the end, and once relaxed lies 1.7 Å beneath the host's top, 2.63 Å from the nearest O. Nothing leaves within 534 fs. Once relaxed, the slab's remaining atoms are within 0.4 Å of their places, and no bond between them is broken or new. Its own record lists a doubt.", "r²SCAN": 0.0}]}, {"quantity": "the projectile's greatest depth beneath the host's highest atom, in Å", "methods_and_checks": ["Each value is from one trajectory of a neutral atom into a slab at rest, by Born–Oppenheimer dynamics in VASP in the functional that is named. It hasn't been checked against measurements."], "members": [{"member": "a point 0.1 Å from the highest Si atom", "r²SCAN": -0.71}, {"member": "point 1 of an evenly scattered sequence", "note": "Its own record lists a doubt.", "r²SCAN": 4.35}]}, {"quantity": "the greatest kinetic energy of any of the slab's atoms, in eV", "methods_and_checks": ["Each value is from one trajectory of a neutral atom into a slab at rest, by Born–Oppenheimer dynamics in VASP in the functional that is named. It hasn't been checked against measurements."], "members": [{"member": "a point 0.1 Å from the highest Si atom", "r²SCAN": 4.64}, {"member": "point 1 of an evenly scattered sequence", "note": "Its own record lists a doubt.", "r²SCAN": 3.05}]}, {"quantity": "the potential energy at the step with the greatest force on the projectile, in eV", "methods_and_checks": ["Single points in VASP on structures from one r²SCAN trajectory for each member, counted from the slab at rest and the projectile far away. All the methods share those structures, and what an impact leaves is partly chance, so their agreement doesn't make a jump between members a trend. No such energy has been checked against a measurement."], "members": [{"member": "a point 0.1 Å from the highest Si atom", "r²SCAN": 15.79, "r²SCAN+rVV10": 15.64, "PBEsol": 15.17, "RPBE": 16.57}, {"member": "point 1 of an evenly scattered sequence", "note": "Its own record lists a doubt.", "r²SCAN": 7.48, "r²SCAN+rVV10": 7.31, "PBEsol": 7.02, "RPBE": 8.21}], "agreement": {"margin": 0.2, "all methods": {"on_each_member's_sign": {"agree": 2, "disagree": 0}, "on_each_pair's_order": {"agree": 1, "disagree": 0}}, "r²SCAN+rVV10 against r²SCAN": {"on_each_member's_sign": {"agree": 2, "disagree": 0}, "on_each_pair's_order": {"agree": 1, "disagree": 0}, "mean_difference": -0.16, "mean_absolute_difference_as_percent_of_the_mean_size": 1.4, "mean_absolute_difference_in_changes_between_members_as_percent_of_their_mean_size": 0.2}, "PBEsol against r²SCAN": {"on_each_member's_sign": {"agree": 2, "disagree": 0}, "on_each_pair's_order": {"agree": 1, "disagree": 0}, "mean_difference": -0.54, "mean_absolute_difference_as_percent_of_the_mean_size": 4.6, "mean_absolute_difference_in_changes_between_members_as_percent_of_their_mean_size": 1.9}, "RPBE against r²SCAN": {"on_each_member's_sign": {"agree": 2, "disagree": 0}, "on_each_pair's_order": {"agree": 1, "disagree": 0}, "mean_difference": 0.755, "mean_absolute_difference_as_percent_of_the_mean_size": 6.5, "mean_absolute_difference_in_changes_between_members_as_percent_of_their_mean_size": 0.6}}}]}